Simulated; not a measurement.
{"material": "amorphous Al₅₆Si₃₁Mg₁₃ oxide", "family": "silicate, aluminate and oxynitride glasses", "design": {"Al": 56, "Mg": 13, "Sr": 0, "La": 0, "Y": 0, "Sc": 0, "Ta": 0, "Ti": 0, "nitrogen": 0}, "nominal_atomic_percent": {"Al": 21.62, "Si": 11.97, "Mg": 5.02, "O": 61.39}, "method": "One small cell of this glass, which a learned potential quenched from the melt. r²SCAN in the DFT code relaxed the atoms without spin, in a cell whose volume the potential had set, and HSE06 was run on the result. A gap lies between a cell's highest filled and lowest empty levels at Γ, so tail and defect states count. The formation energy is from the elements' crystals and O₂ and N₂ molecules, with no correction. The quench is many orders of magnitude faster than any real melt's, and the glass has no hydrogen or pores, so a deposited film may be denser or lighter. This composition may crystallise or unmix when it is really melted.", "check_against_measurements": "None of these values has been checked against measurements.", "atoms_in_the_cell": {"Al": 18, "Mg": 4, "O": 51, "Si": 10}, "shows_crystalline_order": false, "formation_energy_ev_per_atom": -2.994, "r2scan_gap_ev": 3.966, "hse06_gap_ev": 5.052, "relaxation": {"converged": true, "steps": 4, "energy_change_ev": -0.077, "largest_force_left_ev_per_angstrom": 0.058}, "structure_from_the_learned_potential": {"cubic_cell_side_angstrom": 10.167, "positions_angstrom": {"Al": [[5.812, 7.937, 6.208], [3.036, 9.788, 5.487], [5.978, 1.759, 9.291], [9.968, 8.359, 1.961], [2.687, 5.981, 9.509], [2.479, 2.361, 2.985], [5.587, 0.702, 5.462], [1.106, 7.019, 6.635], [1.904, 5.248, 2.151], [4.053, 3.484, 0.595], [0.285, 4.27, 4.787], [7.622, 0.334, 3.169], [5.878, 4.781, 2.528], [7.532, 3.054, 1.174], [9.053, 5.376, 2.723], [0.226, 1.142, 4.258], [7.632, 4.254, 8.246], [4.511, 9.929, 2.751]], "Mg": [[7.78, 3.225, 4.26], [2.183, 8.683, 9.499], [8.498, 6.271, 6.019], [10.057, 6.675, 10.024]], "O": [[8.469, 2.873, 7.492], [5.137, 6.474, 5.587], [3.982, 1.42, 5.545], [6.968, 0.719, 0.148], [9.335, 3.084, 0.752], [7.046, 1.758, 5.437], [1.422, 5.633, 0.521], [9.744, 7.977, 6.342], [8.27, 5.966, 8.778], [0.502, 4.658, 3.028], [2.534, 2.508, 7.459], [6.278, 6.976, 0.111], [4.945, 6.162, 2.079], [2.483, 6.497, 3.227], [4.202, 2.009, 9.593], [2.882, 3.763, 1.964], [3.674, 1.236, 2.56], [6.279, 1.233, 7.658], [1.609, 2.094, 10.016], [3.371, 9.033, 3.794], [2.209, 7.959, 5.585], [7.613, 4.622, 2.091], [7.72, 1.977, 2.637], [4.785, 9.355, 6.044], [5.983, 4.337, 4.243], [5.557, 3.389, 1.492], [9.243, 6.785, 1.775], [1.558, 0.49, 5.114], [8.418, 9.458, 1.892], [5.976, 0.064, 3.778], [2.242, 3.179, 4.684], [6.845, 4.877, 6.745], [3.62, 7.374, 10.14], [4.316, 3.975, 6.219], [0.817, 1.632, 2.425], [1.67, 6.934, 8.319], [7.431, 8.24, 5.445], [0.676, 8.429, 0.479], [8.707, 5.134, 4.455], [8.586, 0.171, 6.907], [5.04, 8.831, 1.547], [8.979, 10.083, 4.394], [9.65, 0.619, 0.114], [2.651, 0.074, 8.516], [0.763, 8.503, 3.387], [9.702, 2.662, 4.786], [6.441, 7.711, 7.791], [6.887, 3.303, 9.549], [0.563, 5.464, 6.058], [3.737, 4.642, 9.528], [8.244, 8.557, 9.559]], "Si": [[8.744, 9.153, 5.793], [3.208, 2.807, 5.998], [7.728, 1.573, 6.937], [2.699, 1.626, 8.849], [7.26, 7.305, 9.073], [5.536, 4.932, 5.712], [8.272, 9.942, 0.286], [4.942, 7.344, 0.97], [2.164, 7.902, 3.895], [0.253, 1.909, 0.788]]}}, "structure_relaxed_by_dft": {"cubic_cell_side_angstrom": 10.167, "positions_angstrom": {"Al": [[5.821, 7.94, 6.212], [3.027, 9.792, 5.496], [5.966, 1.74, 9.293], [9.974, 8.34, 1.965], [2.691, 5.956, 9.498], [2.495, 2.372, 2.97], [5.585, 0.709, 5.454], [1.118, 7.034, 6.64], [1.903, 5.254, 2.144], [4.061, 3.491, 0.59], [0.297, 4.273, 4.79], [7.624, 0.328, 3.17], [5.865, 4.778, 2.525], [7.54, 3.059, 1.177], [9.056, 5.368, 2.726], [0.239, 1.152, 4.272], [7.61, 4.253, 8.25], [4.498, 9.926, 2.737]], "Mg": [[7.791, 3.223, 4.251], [2.18, 8.683, 9.506], [8.525, 6.271, 5.985], [10.078, 6.675, 10.047]], "O": [[8.463, 2.888, 7.488], [5.13, 6.484, 5.596], [3.977, 1.419, 5.528], [6.965, 0.697, 0.149], [9.337, 3.103, 0.749], [7.05, 1.749, 5.431], [1.433, 5.626, 0.511], [9.74, 7.989, 6.346], [8.277, 5.955, 8.804], [0.508, 4.658, 3.033], [2.537, 2.52, 7.454], [6.279, 6.957, 0.113], [4.932, 6.148, 2.059], [2.473, 6.505, 3.225], [4.189, 1.996, 9.606], [2.892, 3.773, 1.958], [3.678, 1.241, 2.517], [6.276, 1.243, 7.651], [1.603, 2.105, 10.013], [3.354, 9.05, 3.794], [2.218, 7.97, 5.589], [7.604, 4.612, 2.106], [7.748, 1.966, 2.635], [4.789, 9.361, 6.061], [5.984, 4.346, 4.251], [5.56, 3.364, 1.508], [9.245, 6.771, 1.773], [1.541, 0.483, 5.157], [8.414, 9.441, 1.894], [5.966, 0.071, 3.767], [2.238, 3.174, 4.686], [6.841, 4.885, 6.742], [3.611, 7.36, 10.135], [4.314, 3.977, 6.223], [0.826, 1.649, 2.425], [1.667, 6.941, 8.322], [7.436, 8.256, 5.44], [0.683, 8.413, 0.49], [8.712, 5.106, 4.454], [8.581, 0.185, 6.917], [5.028, 8.827, 1.531], [8.978, 10.108, 4.402], [9.634, 0.632, 0.119], [2.636, 0.081, 8.502], [0.747, 8.485, 3.401], [9.707, 2.667, 4.787], [6.464, 7.692, 7.79], [6.88, 3.287, 9.551], [0.542, 5.491, 6.056], [3.766, 4.642, 9.52], [8.25, 8.549, 9.56]], "Si": [[8.748, 9.169, 5.801], [3.208, 2.804, 5.99], [7.723, 1.588, 6.934], [2.687, 1.628, 8.842], [7.269, 7.298, 9.085], [5.529, 4.939, 5.714], [8.276, 9.929, 0.29], [4.931, 7.33, 0.954], [2.164, 7.903, 3.898], [0.248, 1.918, 0.786]]}}, "run_times": ["a learned potential's quench at 7 K/ps in LAMMPS, 4 melts to a run, 4 runs (396 to 399 atoms): 2,745 to 4,376 s each on 4 vCPUs (AMD EPYC, Intel Xeon).", "a learned potential's quench of 6 small cells in LAMMPS (83 atoms): 190 s on 4 vCPUs (AMD EPYC).", "r²SCAN relaxation, 6 runs (83 atoms): 16 to 36 s each on 16 vCPUs (AMD EPYC).", "r²SCAN single point, 6 runs (83 atoms): 5 to 14 s each on 16 vCPUs (AMD EPYC, Intel Xeon).", "HSE06 single point, 6 runs (83 atoms): 13 to 27 s each on 16 vCPUs (AMD EPYC, Intel Xeon)."]}